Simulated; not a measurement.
{"material": "P6₃/mmc La(0001) on Pna2₁ BeSiN₂(100)", "family": "metals on semiconductors and insulators", "design": {"substrate": "BeSiN2", "film": "La", "fit": 1}, "method": "One abrupt interface between two stoichiometric slabs in vacuum, at 0 K, with the film strained to the substrate. Indices are on the axes of each space group's standard setting. Each crystal was relaxed beforehand in r²SCAN+rVV10 in VASP. The learned potential PET-MAD ranked its faces and endings, and with D3 chose the arrangement, and but for magnetic metals and some other magnets set the film's thinning and inner displacements and each slab's far face, which DFT holds as they are. r²SCAN+rVV10 in our DFT code (PAW, 480 eV, dipole correction) relaxed up to 6 Å on each side of the interface, and the same atoms of each slab alone, for up to three pairs of endings. The values are those of the pair with the highest work of separation less the cost of its two cuts, which is the potential's less what the bare slabs gain in DFT. Band edges are those of the unstrained bulk crystals in HSE06, plus any spin–orbit shift from r²SCAN in VASP, lined up by the atoms' potentials in each slab's middle, and followed to the interface along any field there.", "check_against_measurements": {"summary": "The barriers were compared with published measurements on 249 pairs, whatever face was measured and with a pair's two barriers related by its measured gap, and were 0.45 eV off for electrons and 0.53 for holes (root mean square), with the largest misses on wide gaps. Their differences between two substrates under one metal beat predicting none, though for electrons only narrowly without the gaps of over 5 eV, but those between two metals on one substrate didn't: they were 0.44 eV off against 0.38, though 70% of those measured at 0.2 eV or more had the right sign. The works were compared with those of 62 pairs, mostly from liquid drops on ceramics or glass and then raised by 28% (the median by which the solid metals' calculated surface energies exceed their liquids' measured surface tensions), and were 0.76 J/m² too high on average, most of all on nitrides, SiC and diamond, and their differences were worse than predicting none (1.04 against 0.54 J/m²). The dipole is unchecked. Where two metals' barriers were calculated to differ by 0.65 eV or more, the measured difference was typically a third of that, so a ranking of metals is the calculation's, and may not hold in real contacts. The 25 electron barriers that were calculated at 0.6 eV or less, with 1.5 eV or more for holes, were 0.5 eV too low on average. About a fifth of the library was added after this comparison: most of its magnets, ordered alloys and semimetals, every crystal of over 24 atoms, and those with Pr, Nd or a noble gas. Eleven electron barriers with those metals, seven of them Cr's, were then 0.77 eV off, or 0.43 without Cr on BN, which was 2.2 eV too low. Three more were stopped unfinished.", "properties": {"electron barrier": {"bar": "missed, with an error in a change of substrate of 0.63 eV, against a bar of 0.40 and 1.31 for predicting no change", "least_change_taken_as_resolved": "0.65 eV"}, "hole barrier": {"bar": "missed, with an error in a change of substrate of 0.80 eV, against a bar of 0.40 and 1.71 for predicting no change", "least_change_taken_as_resolved": "0.8 eV"}}, "failed": {"a barrier's change between two metals on one substrate": "an error of 0.44 eV, against a bar of 0.40 and 0.38 for predicting no change", "work of separation": "an error in a change of 1.04 J/m², against a bar of 0.45 and 0.54 for predicting no change"}}, "known_limit": "Against measurements of liquid metals on crystals with a gap, this method's works of separation did worse than predicting no change. They are those of ideal, clean faces, and can be many times the measured ones, above all on diamond, SiC and nitrides.", "warnings": ["Nothing tests how far the two crystals would react in time, or whether this interface could be grown. Other faces, endings or oxygen contents can give very different values."], "caution": "Some of these results are doubtful; see the notes after them.", "substrate": {"formula": "BeSiN2", "space_group": "Pna2_1", "lattice_lengths_A": [4.969, 5.739, 4.672], "face": "(100)", "cells_in_the_ending": 1, "outer_planes_before_relaxing": "BeSiN₂, BeSiN₂ at 0.8 Å, BeSiN₂ at 2.5 Å", "on_the_relaxed_bare_face": "each element's outermost atom lies at a depth of 0.0 Å for N, 0.2 Å for Be and 0.2 Å for Si", "hse06_gap_eV": 6.5, "r2scan_rvv10_gap_without_spin_orbit_coupling_eV": 5.76, "spin_orbit_coupling_included": false, "bare_ionisation_energy_eV": 7.56, "bare_electron_affinity_eV": 1.06}, "film": {"formula": "La", "space_group": "P6_3/mmc", "lattice_lengths_A": [3.75, 3.75, 11.956], "face": "(0001)", "cells_in_the_ending": 1, "outer_planes_before_relaxing": "La, La at 3.0 Å", "note": "The lattice lengths are the unstrained crystal's, and the bare levels the strained film's.", "bare_work_function_eV": 3.4}, "fit": "9 cells of La(0001) on 4 of BeSiN₂(100), with [1-210] along [01-2], in 107.3 Å² and 260 atoms; the film is strained by +2.0% and −4.1% in the plane and +1.2% along its normal", "values": {"electron_barrier_eV": 3.0, "hole_barrier_eV": 3.5, "work_of_separation_J_per_m2": 2.68, "shortest_distance_across_A": 2.37, "interface_dipole_eV": -0.66}, "standard_errors": {}, "definitions": {"electron_barrier_eV": "The substrate's conduction edge less the Fermi level.", "hole_barrier_eV": "The Fermi level less the substrate's valence edge.", "work_of_separation_J_per_m2": "The energy to part the interface into two relaxed slabs, with the film still strained.", "shortest_distance_across_A": "The shortest distance between an atom of the substrate and one of the film.", "interface_dipole_eV": "How far joining raises the film's levels against the substrate's, from where a common vacuum level puts them."}, "search": ["the learned potential PET-MAD, with D3's dispersion, relaxed 32 placings, and has a work of separation of 2.75 J/m² for this one", "BeSiN₂ ends, before relaxing and in one cell of its face, in BeSiN₂, BeSiN₂ at 0.8 Å, BeSiN₂ at 2.5 Å", "La ends, before relaxing and in one cell of its face, in La, La at 3.0 Å"], "other_endings": [], "bonding": "shortest distance across 2.37 Å (La–N, the film's atom first); contacts within 1.17 times their covalent radii and 0.7 Å of both atoms' shortest: La–N 14.0 per nm² at 2.37–3.19 Å, La–Be 5.6 per nm² at 2.84–3.19 Å, La–Si 8.4 per nm² at 3.01–3.18 Å", "structure": {"cell_A": [[9.344, 5.739, 0.0], [-9.344, 5.739, 0.0], [0.0, 0.0, 40.32]], "symbols": "N Si Be N N Be Si N Si N Be N N Be Si N Si N Be N N Be Si N N Si Be N N Be Si N Si N Be N N Be Si N Si N Be N N Be Si N Si N Be N N Be Si N N Si Be N N Be Si N Si N Be N N Be Si N Si N Be N N Be Si N N Si Be N N Be Si N Si N Be N N Be Si N Si N Be N N Be Si N Si N Be N N Be Si N N Si Be N N Be Si N Si N Be N N Be Si N Si N Be N N Be Si N N Si Be N N Be Si N Si N Be N N Be Si N Si N Be N N Be Si N Si N Be N N Be Si N N Si Be N N Be Si N Si N Be N N Be Si N Si N Be N N Be Si N N Si Be N N Be Si N Si N Be N N Be Si N Si N Be N N Be Si N Si N Be N N Be Si N La La La La La La La La La La La La La La La La La La La La La La La La La La La La La La La La La La La La", "substrate_atoms": 224, "positions_from_the_learned_potential_A": [[5.3, 5.06, 6.74], [-2.45, 7.91, 6.98], [6.85, 5.04, 6.96], [-4.07, 7.92, 6.77], [-1.71, 9.35, 7.4], [-4.65, 6.42, 7.38], [4.72, 3.68, 7.44], [-1.75, 6.47, 7.54], [-2.34, 6.45, 9.22], [5.23, 3.6, 9.17], [-2.37, 9.34, 9.28], [-4.07, 6.45, 9.25], [7.61, 5.03, 9.99], [-4.66, 7.9, 10.0], [4.69, 5.02, 10.02], [-1.77, 7.88, 10.01], [-2.33, 7.89, 11.66], [5.24, 5.0, 11.66], [7.01, 5.02, 11.67], [-4.08, 7.91, 11.69], [-1.75, 9.31, 12.48], [-4.67, 6.46, 12.49], [4.68, 3.59, 12.51], [-1.77, 6.47, 12.51], [5.24, 3.6, 14.15], [-2.33, 6.46, 14.15], [-2.33, 9.33, 14.16], [-4.08, 6.44, 14.18], [7.6, 5.04, 14.96], [-4.67, 7.89, 14.98], [4.68, 5.02, 14.99], [-1.77, 7.87, 14.99], [-2.33, 7.89, 16.63], [5.24, 5.0, 16.63], [7.01, 5.02, 16.64], [-4.08, 7.91, 16.66], [-1.75, 9.31, 17.45], [-4.67, 6.46, 17.46], [4.68, 3.59, 17.48], [-1.77, 6.47, 17.48], [-2.33, 6.47, 19.12], [5.25, 3.59, 19.11], [-2.33, 9.33, 19.14], [-4.07, 6.44, 19.16], [7.6, 5.04, 19.94], [-4.67, 7.91, 19.9], [4.68, 5.0, 19.92], [-1.77, 7.88, 20.0], [-2.32, 7.9, 21.67], [5.25, 5.02, 21.58], [7.02, 5.05, 21.69], [-4.07, 7.93, 21.68], [-1.71, 9.33, 22.47], [-4.85, 6.51, 22.03], [4.63, 3.64, 22.51], [-1.71, 6.49, 22.49], [0.63, 5.06, 6.74], [2.22, 2.17, 6.98], [2.17, 5.04, 6.96], [0.6, 2.18, 6.77], [2.96, 3.61, 7.4], [0.02, 0.68, 7.38], [0.05, 3.68, 7.44], [-6.42, 6.47, 7.54], [-7.01, 6.45, 9.22], [0.56, 3.6, 9.17], [2.3, 3.6, 9.28], [0.61, 0.72, 9.25], [2.94, 5.03, 9.99], [0.01, 2.16, 10.0], [0.02, 5.02, 10.02], [2.91, 2.14, 10.01], [2.34, 2.15, 11.66], [0.56, 5.0, 11.66], [2.34, 5.02, 11.67], [0.59, 2.17, 11.69], [2.93, 3.57, 12.48], [0.0, 0.72, 12.49], [0.0, 3.59, 12.51], [-6.44, 6.47, 12.51], [0.56, 3.6, 14.15], [-7.01, 6.46, 14.15], [2.34, 3.59, 14.16], [0.59, 0.7, 14.18], [2.93, 5.04, 14.96], [0.0, 2.15, 14.98], [0.0, 5.02, 14.99], [2.9, 2.13, 14.99], [2.34, 2.15, 16.63], [0.56, 5.0, 16.63], [2.34, 5.02, 16.64], [0.59, 2.17, 16.66], [2.93, 3.57, 17.45], [0.0, 0.72, 17.46], [0.0, 3.59, 17.48], [-6.44, 6.47, 17.48], [-7.01, 6.46, 19.1], [0.57, 3.6, 19.11], [2.35, 3.59, 19.09], [0.59, 0.71, 19.15], [2.94, 5.03, 19.89], [-0.02, 2.17, 19.9], [0.0, 5.01, 19.92], [2.91, 2.14, 19.92], [2.33, 2.15, 21.55], [0.58, 5.03, 21.57], [2.34, 5.03, 21.52], [0.59, 2.19, 21.63], [2.88, 3.59, 22.36], [-0.13, 0.77, 22.02], [0.05, 3.63, 22.53], [-6.43, 6.5, 22.4], [0.63, 10.8, 6.74], [2.22, 7.91, 6.98], [-7.17, 5.04, 6.96], [0.6, 7.92, 6.77], [2.96, 9.35, 7.4], [0.02, 6.42, 7.38], [0.05, 9.42, 7.44], [2.93, 6.47, 7.54], [2.33, 6.45, 9.22], [0.56, 9.34, 9.17], [2.3, 9.34, 9.28], [0.61, 6.45, 9.25], [-6.41, 5.03, 9.99], [0.01, 7.9, 10.0], [0.02, 10.76, 10.02], [2.91, 7.88, 10.01], [2.34, 7.89, 11.66], [0.56, 10.74, 11.66], [-7.01, 5.02, 11.67], [0.59, 7.91, 11.69], [2.93, 9.31, 12.48], [0.0, 6.46, 12.49], [0.0, 9.33, 12.51], [2.9, 6.47, 12.51], [0.56, 9.34, 14.15], [2.34, 6.46, 14.15], [2.34, 9.33, 14.16], [0.59, 6.44, 14.18], [-6.42, 5.04, 14.96], [0.0, 7.89, 14.98], [0.0, 10.76, 14.99], [2.9, 7.87, 14.99], [2.34, 7.89, 16.63], [0.56, 10.74, 16.63], [-7.01, 5.02, 16.64], [0.59, 7.91, 16.66], [2.93, 9.31, 17.45], [0.0, 6.46, 17.46], [0.0, 9.33, 17.48], [2.9, 6.47, 17.48], [2.34, 6.46, 19.09], [0.57, 9.34, 19.12], [2.35, 9.32, 19.12], [0.59, 6.44, 19.15], [-6.41, 5.04, 19.92], [-0.02, 7.9, 19.91], [-0.01, 10.75, 19.92], [2.9, 7.87, 19.94], [2.35, 7.86, 21.59], [0.58, 10.79, 21.57], [-7.01, 5.07, 21.6], [0.6, 7.9, 21.66], [2.91, 9.32, 22.31], [-0.14, 6.45, 22.03], [0.04, 9.37, 22.46], [2.95, 6.45, 22.37], [-4.04, 5.06, 6.74], [-2.45, 2.17, 6.98], [-2.5, 5.04, 6.96], [5.27, 7.92, 6.77], [-1.71, 3.61, 7.4], [4.69, 6.42, 7.38], [-4.62, 3.68, 7.44], [7.6, 6.47, 7.54], [7.0, 6.45, 9.22], [-4.11, 3.6, 9.17], [-2.37, 3.6, 9.28], [5.28, 6.45, 9.25], [-1.73, 5.03, 9.99], [4.69, 7.9, 10.0], [-4.65, 5.02, 10.02], [-1.77, 2.14, 10.01], [-2.33, 2.15, 11.66], [-4.11, 5.0, 11.66], [-2.33, 5.02, 11.67], [5.26, 7.91, 11.69], [-1.75, 3.57, 12.48], [4.67, 6.46, 12.49], [-4.67, 3.59, 12.51], [7.57, 6.47, 12.51], [-4.11, 3.6, 14.15], [7.01, 6.46, 14.15], [-2.33, 3.59, 14.16], [5.26, 6.44, 14.18], [-1.75, 5.04, 14.96], [4.67, 7.89, 14.98], [-4.67, 5.02, 14.99], [-1.77, 2.13, 14.99], [-2.33, 2.15, 16.63], [-4.11, 5.0, 16.63], [-2.33, 5.02, 16.64], [5.26, 7.91, 16.66], [-1.75, 3.57, 17.45], [4.67, 6.46, 17.46], [-4.67, 3.59, 17.48], [7.57, 6.47, 17.48], [7.02, 6.46, 19.12], [-4.1, 3.6, 19.13], [-2.33, 3.59, 19.13], [5.27, 6.45, 19.16], [-1.74, 5.04, 19.94], [4.65, 7.89, 19.88], [-4.67, 5.02, 19.93], [-1.77, 2.14, 19.99], [-2.28, 2.15, 21.66], [-4.09, 5.05, 21.61], [-2.28, 5.05, 21.62], [5.3, 7.9, 21.74], [-1.73, 3.6, 22.49], [4.53, 6.45, 22.02], [-4.71, 3.63, 22.47], [7.63, 6.48, 22.5], [-1.76, 7.44, 33.58], [0.26, 7.44, 30.8], [-0.51, 5.54, 27.74], [-0.8, 7.6, 24.77], [4.47, 3.61, 33.58], [-2.85, 9.36, 30.8], [-3.67, 7.36, 27.66], [5.6, 3.59, 25.44], [1.35, 5.53, 33.58], [3.37, 5.53, 30.8], [2.52, 3.56, 27.59], [2.51, 5.4, 24.47], [-4.88, 5.53, 33.58], [-2.85, 5.53, 30.8], [-3.79, 3.6, 27.64], [-3.19, 5.45, 24.42], [1.35, 1.7, 33.58], [-5.97, 7.44, 30.8], [-6.77, 5.34, 27.51], [2.53, 1.83, 24.6], [-1.76, 3.61, 33.58], [0.26, 3.62, 30.8], [-0.56, 1.64, 27.72], [-0.59, 3.62, 25.48], [1.35, 9.35, 33.58], [3.37, 9.36, 30.8], [2.69, 7.48, 27.58], [2.57, 9.62, 24.74], [7.58, 5.53, 33.58], [0.26, 11.27, 30.8], [-0.45, 9.28, 27.54], [8.41, 5.41, 24.73], [4.47, 7.44, 33.58], [6.49, 7.44, 30.8], [5.61, 5.54, 27.68], [5.9, 7.52, 24.59]], "relaxed_positions_A": [[5.3, 5.06, 6.74], [-2.45, 7.91, 6.98], [6.85, 5.04, 6.96], [-4.07, 7.92, 6.77], [-1.71, 9.35, 7.4], [-4.65, 6.42, 7.38], [4.72, 3.68, 7.44], [-1.75, 6.47, 7.54], [-2.34, 6.45, 9.22], [5.23, 3.6, 9.17], [-2.37, 9.34, 9.28], [-4.07, 6.45, 9.25], [7.61, 5.03, 9.99], [-4.66, 7.9, 10.0], [4.69, 5.02, 10.02], [-1.77, 7.88, 10.01], [-2.33, 7.89, 11.66], [5.24, 5.0, 11.66], [7.01, 5.02, 11.67], [-4.08, 7.91, 11.69], [-1.75, 9.31, 12.48], [-4.67, 6.46, 12.49], [4.68, 3.59, 12.51], [-1.77, 6.47, 12.51], [5.24, 3.6, 14.15], [-2.33, 6.46, 14.15], [-2.33, 9.33, 14.16], [-4.08, 6.44, 14.18], [7.6, 5.04, 14.96], [-4.67, 7.89, 14.98], [4.68, 5.02, 14.99], [-1.77, 7.87, 14.99], [-2.33, 7.89, 16.63], [5.24, 5.0, 16.63], [7.01, 5.02, 16.64], [-4.08, 7.91, 16.66], [-1.75, 9.31, 17.45], [-4.67, 6.46, 17.46], [4.68, 3.59, 17.48], [-1.77, 6.47, 17.48], [-2.33, 6.48, 19.13], [5.25, 3.59, 19.11], [-2.33, 9.32, 19.15], [-4.08, 6.44, 19.15], [7.6, 5.04, 19.94], [-4.67, 7.91, 19.95], [4.69, 4.99, 19.95], [-1.78, 7.89, 20.0], [-2.33, 7.91, 21.7], [5.25, 5.01, 21.59], [7.01, 5.05, 21.7], [-4.09, 7.94, 21.66], [-1.71, 9.34, 22.46], [-4.84, 6.52, 22.08], [4.64, 3.63, 22.59], [-1.72, 6.49, 22.48], [0.63, 5.06, 6.74], [2.22, 2.17, 6.98], [2.17, 5.04, 6.96], [0.6, 2.18, 6.77], [2.96, 3.61, 7.4], [0.02, 0.68, 7.38], [0.05, 3.68, 7.44], [-6.42, 6.47, 7.54], [-7.01, 6.45, 9.22], [0.56, 3.6, 9.17], [2.3, 3.6, 9.28], [0.61, 0.72, 9.25], [2.94, 5.03, 9.99], [0.01, 2.16, 10.0], [0.02, 5.02, 10.02], [2.91, 2.14, 10.01], [2.34, 2.15, 11.66], [0.56, 5.0, 11.66], [2.34, 5.02, 11.67], [0.59, 2.17, 11.69], [2.93, 3.57, 12.48], [0.0, 0.72, 12.49], [0.0, 3.59, 12.51], [-6.44, 6.47, 12.51], [0.56, 3.6, 14.15], [-7.01, 6.46, 14.15], [2.34, 3.59, 14.16], [0.59, 0.7, 14.18], [2.93, 5.04, 14.96], [0.0, 2.15, 14.98], [0.0, 5.02, 14.99], [2.9, 2.13, 14.99], [2.34, 2.15, 16.63], [0.56, 5.0, 16.63], [2.34, 5.02, 16.64], [0.59, 2.17, 16.66], [2.93, 3.57, 17.45], [0.0, 0.72, 17.46], [0.0, 3.59, 17.48], [-6.44, 6.47, 17.48], [-7.0, 6.46, 19.12], [0.57, 3.6, 19.11], [2.34, 3.58, 19.11], [0.59, 0.71, 19.14], [2.94, 5.02, 19.88], [-0.01, 2.18, 19.94], [0.01, 5.0, 19.95], [2.89, 2.15, 19.94], [2.32, 2.17, 21.6], [0.57, 5.02, 21.6], [2.35, 5.02, 21.51], [0.57, 2.21, 21.63], [2.89, 3.6, 22.36], [-0.12, 0.78, 22.07], [0.0, 3.63, 22.64], [-6.43, 6.51, 22.42], [0.63, 10.8, 6.74], [2.22, 7.91, 6.98], [-7.17, 5.04, 6.96], [0.6, 7.92, 6.77], [2.96, 9.35, 7.4], [0.02, 6.42, 7.38], [0.05, 9.42, 7.44], [2.93, 6.47, 7.54], [2.33, 6.45, 9.22], [0.56, 9.34, 9.17], [2.3, 9.34, 9.28], [0.61, 6.45, 9.25], [-6.41, 5.03, 9.99], [0.01, 7.9, 10.0], [0.02, 10.76, 10.02], [2.91, 7.88, 10.01], [2.34, 7.89, 11.66], [0.56, 10.74, 11.66], [-7.01, 5.02, 11.67], [0.59, 7.91, 11.69], [2.93, 9.31, 12.48], [0.0, 6.46, 12.49], [0.0, 9.33, 12.51], [2.9, 6.47, 12.51], [0.56, 9.34, 14.15], [2.34, 6.46, 14.15], [2.34, 9.33, 14.16], [0.59, 6.44, 14.18], [-6.42, 5.04, 14.96], [0.0, 7.89, 14.98], [0.0, 10.76, 14.99], [2.9, 7.87, 14.99], [2.34, 7.89, 16.63], [0.56, 10.74, 16.63], [-7.01, 5.02, 16.64], [0.59, 7.91, 16.66], [2.93, 9.31, 17.45], [0.0, 6.46, 17.46], [0.0, 9.33, 17.48], [2.9, 6.47, 17.48], [2.34, 6.46, 19.11], [0.57, 9.34, 19.12], [2.34, 9.32, 19.13], [0.59, 6.43, 19.15], [-6.41, 5.04, 19.92], [-0.02, 7.9, 19.94], [-0.0, 10.75, 19.94], [2.9, 7.88, 19.95], [2.35, 7.86, 21.62], [0.57, 10.79, 21.58], [-7.01, 5.08, 21.63], [0.59, 7.9, 21.64], [2.91, 9.32, 22.35], [-0.14, 6.46, 22.07], [0.06, 9.37, 22.5], [2.95, 6.44, 22.34], [-4.04, 5.06, 6.74], [-2.45, 2.17, 6.98], [-2.5, 5.04, 6.96], [5.27, 7.92, 6.77], [-1.71, 3.61, 7.4], [4.69, 6.42, 7.38], [-4.62, 3.68, 7.44], [7.6, 6.47, 7.54], [7.0, 6.45, 9.22], [-4.11, 3.6, 9.17], [-2.37, 3.6, 9.28], [5.28, 6.45, 9.25], [-1.73, 5.03, 9.99], [4.69, 7.9, 10.0], [-4.65, 5.02, 10.02], [-1.77, 2.14, 10.01], [-2.33, 2.15, 11.66], [-4.11, 5.0, 11.66], [-2.33, 5.02, 11.67], [5.26, 7.91, 11.69], [-1.75, 3.57, 12.48], [4.67, 6.46, 12.49], [-4.67, 3.59, 12.51], [7.57, 6.47, 12.51], [-4.11, 3.6, 14.15], [7.01, 6.46, 14.15], [-2.33, 3.59, 14.16], [5.26, 6.44, 14.18], [-1.75, 5.04, 14.96], [4.67, 7.89, 14.98], [-4.67, 5.02, 14.99], [-1.77, 2.13, 14.99], [-2.33, 2.15, 16.63], [-4.11, 5.0, 16.63], [-2.33, 5.02, 16.64], [5.26, 7.91, 16.66], [-1.75, 3.57, 17.45], [4.67, 6.46, 17.46], [-4.67, 3.59, 17.48], [7.57, 6.47, 17.48], [7.01, 6.46, 19.13], [-4.1, 3.6, 19.13], [-2.33, 3.58, 19.13], [5.26, 6.44, 19.15], [-1.74, 5.04, 19.92], [4.66, 7.89, 19.93], [-4.67, 5.02, 19.95], [-1.78, 2.14, 19.97], [-2.29, 2.16, 21.65], [-4.09, 5.05, 21.62], [-2.28, 5.04, 21.58], [5.28, 7.9, 21.71], [-1.77, 3.61, 22.45], [4.54, 6.43, 22.08], [-4.7, 3.61, 22.52], [7.62, 6.5, 22.49], [-1.55, 7.36, 33.72], [0.47, 7.36, 30.94], [-0.55, 5.56, 28.12], [-0.7, 7.61, 24.9], [4.68, 3.53, 33.72], [-2.64, 9.27, 30.94], [-3.7, 6.94, 27.75], [5.57, 3.77, 25.54], [1.57, 5.44, 33.72], [3.59, 5.45, 30.94], [2.69, 3.42, 27.97], [2.28, 5.35, 24.34], [-4.66, 5.44, 33.72], [-2.64, 5.45, 30.94], [-3.6, 3.37, 27.9], [-2.95, 5.31, 24.34], [1.57, 1.62, 33.72], [-5.76, 7.36, 30.94], [-6.83, 5.36, 27.85], [2.68, 1.74, 24.69], [-1.55, 3.53, 33.72], [0.47, 3.53, 30.94], [-0.55, 1.21, 27.95], [-0.3, 3.56, 25.8], [1.57, 9.27, 33.72], [3.59, 9.27, 30.94], [2.64, 7.07, 27.68], [2.54, 9.62, 24.78], [7.8, 5.44, 33.72], [0.47, 11.18, 30.94], [-0.44, 9.03, 27.82], [8.34, 5.38, 24.71], [4.68, 7.36, 33.72], [6.7, 7.36, 30.94], [5.62, 5.46, 28.07], [6.1, 7.55, 24.63]], "largest_force_eV_per_A": 0.067}, "notes_on_the_results": {"warnings": ["Alone, the slab of BeSiN₂ has states deep in its gap, as a face that isn't fully reconstructed does. Its bare levels, the dipole and the work may therefore be far from a real surface's, and so may the line-up where the crystals hardly bond.", "The joined cell has rearranged, moving an atom of La in La by 1.7 Å, and another search could end elsewhere."]}, "run_times": ["structure search with the learned potential PET-MAD and D3 (260 atoms): 1,297 s on 16 vCPUs (AMD EPYC).", "r²SCAN+rVV10 potentials and edges of a bulk crystal in our DFT code (16 atoms): 6 s on 16 vCPUs (AMD EPYC).", "HSE06 band edges of a bulk crystal in our DFT code (16 atoms): 7 s on 16 vCPUs (AMD EPYC).", "r²SCAN+rVV10 relaxation of a slab in our DFT code, 2 runs (260 atoms): 3,021 to 3,272 s each on 16 vCPUs (AMD EPYC, Intel Xeon).", "r²SCAN+rVV10 single point of a slab in our DFT code (260 atoms): 316 s on 60 vCPUs (Intel Xeon).", "r²SCAN+rVV10 relaxation of a slab in our DFT code (224 atoms): 135 s on 16 vCPUs (AMD EPYC).", "r²SCAN+rVV10 single point of a slab in our DFT code (224 atoms): 213 s on 16 vCPUs (AMD EPYC).", "r²SCAN+rVV10 relaxation of a slab in our DFT code (36 atoms): 419 s on 16 vCPUs (AMD EPYC).", "r²SCAN+rVV10 single point of a slab in our DFT code (36 atoms): 163 s on 16 vCPUs (AMD EPYC)."]}